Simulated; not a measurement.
{"formula": "Y5As2O10Br", "space_group": "C2/m", "property": "band gap", "method": {"name": "HSE06, without phonons or spin–orbit coupling, but for the values that name the coupling", "program": "dft", "known_error": "In our tests on crystals other than halides to which it gave 4 to 6 eV, HSE06 missed 14 measured band gaps by 0.4 eV on average, nearly always too narrow, and 28 edges of absorption by as much, either way."}, "notes": ["Coordinates of k are in the reciprocal axes of the conventional cell."], "structure": {"cell": {"a": 11.992, "b": 5.542, "c": 8.761, "beta": 115.49}, "sites": [["Y", "2a", 0, 0, 0], ["Y", "4i", 0.257, 0, 0.8809], ["Y", "4i", 0.4999, 0, 0.2895], ["As", "4i", 0.2166, 0, 0.3919], ["O", "4i", 0.3668, 0, 0.4064], ["O", "8j", 0.1194, 0.2525, 0.9117], ["O", "8j", 0.1425, 0.238, 0.2409], ["Br", "2c", 0, 0, 0.5]], "relaxed_in": "r²SCAN", "starting_structure": "a guess, made by putting other elements into another crystal's structure, and relaxing or resizing it with learned potentials"}, "values": {"band_gap_eV": 4.13, "gap_type": "indirect", "valence_top_at": "Γ", "conduction_bottom_at": "zone-boundary point k = (1, 0, −0.5)", "least_direct_gap_eV": 4.26, "least_direct_gap_at": "Γ", "band_gap_with_spin_orbit_eV": 4.12}, "ground_state": {"method": "r²SCAN", "program": "dft", "energy_above_hull_meV_per_atom": 3, "band_gap_eV": 3.47, "magnetic_order": "none"}, "notes_on_the_results": {"notes": ["The gap with spin–orbit coupling is HSE06's, less the 0.01 eV that the coupling takes from the gap in r²SCAN on this structure."]}, "run_times": {"this_property": ["HSE06 single point with band energies (18 atoms, 30 k-points, bands at 5 k-points): 20 s on 16 vCPUs (AMD EPYC).", "r²SCAN+SOC single point with band energies (18 atoms, 45 k-points, with a search for the band edges over many further k-points): 20 s on 16 vCPUs (AMD EPYC).", "Together these used 11 vCPU-minutes.", "Of these, the runs added for a study of the band edges with spin–orbit coupling (methods run: r²SCAN+SOC) used 5.3 vCPU-minutes.", "A calculation may also rest on runs that weren't added for it."]}}